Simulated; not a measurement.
{"formula": "La4Ni2C5", "space_group": "Pmm2", "property": "Bader charges", "method": {"name": "r²SCAN, with Bader's analysis of the density", "program": "our DFT code", "known_error": "In our tests on over 100 crystals, our DFT code's and VASP's mean charges of an element differed by 0.01 e in the median, and by about 0.3 e at most, in perchlorates, where our DFT code's match a calculation with all the electrons."}, "notes": ["Sites are numbered by element in the order of the structure's list, and are given only where an element's atoms differ by 0.05 e or more.", "A Bader charge is not an oxidation state: in a salt it's usually smaller, and in an alloy it also counts how the atoms share the space.", "Our own script averages the atoms' charges, and gives any maximum of the density on a bond between two like atoms of a non-metal or metalloid to those atoms.", "Electrons between the atoms, as in an electride, count as an atom's unless the density has a maximum there."], "structure": {"cell": {"a": 4.008, "b": 12.161, "c": 3.828}, "sites": [["La", "1a", 0, 0, 0], ["La", "1d", 0.5, 0.5, 0.1954], ["La", "2g", 0, 0.293, 0.6827], ["Ni", "2h", 0.5, 0.1158, 0.5083], ["C", "1b", 0, 0.5, 0.7546], ["C", "2h", 0.5, 0.1637, 0.0088], ["C", "2h", 0.5, 0.2582, 0.1984]], "relaxed_in": "r²SCAN", "starting_structure": "a guess, made by putting other elements into another crystal's structure, and relaxing or resizing it with learned potentials"}, "values": {"mean_charges_e": {"La": 1.54, "Ni": -0.19, "C": -1.15}, "charges_of_unlike_sites_e": {"C1": -1.95, "C2": -0.91, "C3": -1.01}, "mean_basin_volumes_Å3": {"La": 21.5, "Ni": 15.3, "C": 14.0}}, "ground_state": {"method": "r²SCAN", "program": "our DFT code", "energy_above_hull_meV_per_atom": 51, "magnetic_order": "none"}, "run_times": {"this_property": ["Our DFT code, r²SCAN single point with Bader charges (11 atoms, 480 k-points): 68 s on 4 vCPUs (AMD EPYC)."]}}